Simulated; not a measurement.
{"series": "Adsorption of the compounds SiX4 on hydroxylated monoclinic ZrO₂(-111), with 4.5 bridging OH per nm², beyond DFT", "what_changes": "the ligands", "about": "These values are gathered from the members' own records, and the series may have further members that aren't given here. A pair of members is compared in the methods that have both. The methods disagree on it if two put it in opposite orders, each by more than any stated margin, and it's otherwise too close to tell if one is within that margin. Signs are counted likewise. A percentage is null where the mean size is within the margin. Agreement between methods doesn't show that they're right.", "quantities": [{"quantity": "adsorption energy, in eV", "methods_and_checks": ["Plane-wave PAW DFT, with one adsorbate in a periodic slab's cell. A learned potential proposed the poses, r²SCAN+rVV10 relaxed the best, and the other functionals took its lowest structure, which they relaxed again on metals and left as it was elsewhere, so another form may be lower in them. Each value is for the lowest structure found in which the adsorbate stays whole, counted from the clean slab and the free adsorbate, and is negative for binding. A member that reacted in every start, or in effect in its lowest structure, is missing. Reactions weren't searched for and no barrier was calculated, so a member with no remark on a lower product may be only metastable too. Members can also differ in their cell, as each one's coverage shows, and unlike surfaces in their slab's thickness and in how fully they're ended. The methods beyond DFT are single points on r²SCAN+rVV10's structures. The RPA takes the whole slab and PBEsol's orbitals, and rSE adds renormalised single excitations. A CCSD(T)-corrected value is RPA+rSE's on the slab, or failing that r²SCAN+rVV10's, plus CCSD(T)'s difference from it on a capped cluster."], "members": [{"member": "SiH4", "note": "0.8 per nm²; H bonded to the surface's Zr at 2.04 Å, with 1 Zr–O bond of the slab opened; in r²SCAN+rVV10 its class is unchecked against measurements; in RPA+rSE its class is unchecked against measurements", "RPA+rSE": -0.55, "RPA": -0.53, "r²SCAN+rVV10": -0.84, "rev-vdW-DF2": -0.53, "RPBE-D3": -0.41, "HSE06-D3": -1.15, "ωB97M-V": -0.77}, {"member": "SiCl4", "note": "0.8 per nm²; Cl bonded to the surface's Zr at 2.67 Å, hydrogen-bonded, with 1 Si–Cl bond much stretched, with 1 Zr–O bond of the slab opened; in r²SCAN+rVV10 its class is unchecked against measurements; its own record has a doubt; in RPA+rSE its class is unchecked against measurements", "RPA+rSE": -2.01, "RPA": -1.91, "r²SCAN+rVV10": -2.27, "rev-vdW-DF2": -1.88, "RPBE-D3": -1.59, "HSE06-D3": -2.68, "ωB97M-V": -2.42}], "agreement": {"margin": 0.05, "all methods": {"on_each_member's_sign": {"agree": 2, "disagree": 0}, "on_each_pair's_order": {"agree": 1, "disagree": 0}}, "RPA against RPA+rSE": {"on_each_member's_sign": {"agree": 2, "disagree": 0}, "on_each_pair's_order": {"agree": 1, "disagree": 0}, "mean_difference": 0.06, "mean_absolute_difference_as_percent_of_the_mean_size": 4.7, "mean_absolute_difference_in_changes_between_members_as_percent_of_their_mean_size": 5.5}, "r²SCAN+rVV10 against RPA+rSE": {"on_each_member's_sign": {"agree": 2, "disagree": 0}, "on_each_pair's_order": {"agree": 1, "disagree": 0}, "mean_difference": -0.275, "mean_absolute_difference_as_percent_of_the_mean_size": 21.5, "mean_absolute_difference_in_changes_between_members_as_percent_of_their_mean_size": 2.1}, "rev-vdW-DF2 against RPA+rSE": {"on_each_member's_sign": {"agree": 2, "disagree": 0}, "on_each_pair's_order": {"agree": 1, "disagree": 0}, "mean_difference": 0.075, "mean_absolute_difference_as_percent_of_the_mean_size": 5.9, "mean_absolute_difference_in_changes_between_members_as_percent_of_their_mean_size": 7.5}, "RPBE-D3 against RPA+rSE": {"on_each_member's_sign": {"agree": 2, "disagree": 0}, "on_each_pair's_order": {"agree": 1, "disagree": 0}, "mean_difference": 0.28, "mean_absolute_difference_as_percent_of_the_mean_size": 21.9, "mean_absolute_difference_in_changes_between_members_as_percent_of_their_mean_size": 19.2}, "HSE06-D3 against RPA+rSE": {"on_each_member's_sign": {"agree": 2, "disagree": 0}, "on_each_pair's_order": {"agree": 1, "disagree": 0}, "mean_difference": -0.635, "mean_absolute_difference_as_percent_of_the_mean_size": 49.6, "mean_absolute_difference_in_changes_between_members_as_percent_of_their_mean_size": 4.8}, "ωB97M-V against RPA+rSE": {"on_each_member's_sign": {"agree": 2, "disagree": 0}, "on_each_pair's_order": {"agree": 1, "disagree": 0}, "mean_difference": -0.315, "mean_absolute_difference_as_percent_of_the_mean_size": 24.6, "mean_absolute_difference_in_changes_between_members_as_percent_of_their_mean_size": 13.0}}}]}